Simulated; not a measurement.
{"material": "Fm-3m KF(100) on P4/nmm SrTiN₂(001)", "family": "junctions of semiconductors and insulators", "design": {"substrate": "SrTiN2", "film": "KF", "fit": 1}, "method": "One abrupt interface between two stoichiometric slabs in vacuum, at 0 K, with the film strained to the substrate. Each crystal was relaxed beforehand in r²SCAN+rVV10 in VASP. The learned potential PET-MAD ranked its faces and endings, and with D3 chose the arrangement, and but for a ferromagnet set the film's thinning and inner displacements and each slab's far face, which DFT holds as they are. r²SCAN+rVV10 in our DFT code (PAW, 480 eV, dipole correction) relaxed up to 6 Å on each side of the interface, and the same atoms of each slab alone, for up to three pairs of endings. The values are those of the pair with the highest work of separation less what its two cuts cost in the potential. Band edges are those of the unstrained bulk crystals in HSE06, plus any spin–orbit shift from r²SCAN in VASP, lined up by the atoms' potentials in each slab's middle, and followed to the interface along any field there.", "check_against_measurements": {"summary": "The valence offsets were compared with published measurements on 103 pairs, whatever face was measured, and the conduction offsets on 40, many of them derived from measured gaps. They were 0.91 and 0.93 eV off (root mean square). Half of the valence offsets were within 0.38 eV, but 19 missed by over 1 eV, and the worst by 3.9 eV. Sorted afterwards, those with a face that is said to be made neutral by a partly filled plane, or with a warning of a field, did no better than predicting no change, and those with a gap of over 6 eV were about 1.2 eV off. The work and the dipole are unchecked. About a fifth of the library was added after this comparison: most of its magnets, ordered alloys and semimetals, every crystal of over 24 atoms, and those with Pr, Nd or a noble gas.", "properties": {"valence offset": {"bar": "missed, with a mean error in a change of 0.92 eV, against a bar of 0.35 and 1.76 for predicting no change", "least_change_taken_as_resolved": "0.95 eV"}, "conduction offset": {"bar": "missed, with a mean error in a change of 0.70 eV, against a bar of 0.35 and 1.42 for predicting no change", "least_change_taken_as_resolved": "0.95 eV"}}}, "known_limit": "Our DFT code often warns that a k-mesh, which is shifted off Γ, lacks the crystal's symmetry. For 107 bulk crystals with that warning, the HSE06 gaps were within 0.1 eV of VASP's. Its effect on the slabs is untested.", "warnings": ["Nothing tests whether the two crystals would react, or whether this interface could be grown. Other faces, endings or oxygen contents can give very different values."], "substrate": {"formula": "SrTiN2", "space_group": "P4/nmm", "lattice_lengths_A": [3.877, 3.877, 7.692], "face": "(001)", "cells_in_the_ending": 1, "outer_planes_before_relaxing": "SrN, Ti at 1.9 Å, N₂ at 2.6 Å", "hse06_gap_eV": 1.92, "spin_orbit_coupling_included": true, "bare_ionisation_energy_eV": 3.2, "bare_electron_affinity_eV": 1.29}, "film": {"formula": "KF", "space_group": "Fm-3m", "lattice_lengths_A": [5.277, 5.277, 5.277], "face": "(100)", "cells_in_the_ending": 1, "outer_planes_before_relaxing": "KF, KF at 2.6 Å", "hse06_gap_eV": 8.4, "spin_orbit_coupling_included": false, "bare_ionisation_energy_eV": 7.81, "bare_electron_affinity_eV": -0.59}, "fit": "1 cell of KF(100) on 1 of SrTiN₂(001), with [01-1] along [100], in 15.0 Å² and 38 atoms; the film is strained by +3.9% and +3.9% in the plane and −1.2% along its normal", "values": {"valence_offset_eV": -5.59, "conduction_offset_eV": 0.89, "work_of_separation_J_per_m2": 1.01, "shortest_distance_across_A": 2.53, "interface_dipole_eV": -0.98, "alignment": "straddling (type I), with the lower conduction edge in SrTiN₂ and the higher valence edge in SrTiN₂"}, "standard_errors": {}, "definitions": {"valence_offset_eV": "The film's valence edge less the substrate's.", "conduction_offset_eV": "The film's conduction edge less the substrate's.", "work_of_separation_J_per_m2": "The energy to part the interface into two relaxed slabs, with the film still strained.", "shortest_distance_across_A": "The shortest distance between an atom of the substrate and one of the film.", "interface_dipole_eV": "How far joining raises the film's levels against the substrate's, from where a common vacuum level puts them."}, "search": ["the learned potential PET-MAD, with D3's dispersion, relaxed 32 placings, and has a work of separation of 1.22 J/m² for this one", "SrTiN₂ ends, before relaxing and in one cell of its face, in SrN, Ti at 1.9 Å, N₂ at 2.6 Å", "KF ends, before relaxing and in one cell of its face, in KF, KF at 2.6 Å"], "other_endings": [], "bonding": "shortest distance across 2.53 Å (F–Sr, the film's atom first); contacts within 1.17 times their covalent radii and 0.7 Å of both atoms' shortest: F–Sr 6.7 per nm² at 2.53 Å, K–N 6.7 per nm² at 2.73 Å", "structure": {"cell_A": [[3.877, 0.0, 0.0], [0.0, 3.877, 0.0], [0.0, 0.0, 53.76]], "symbols": "Sr N Ti N N Ti N Sr Sr N Ti N N Ti N Sr Sr N Ti N N Ti N Sr K F K F K F K F K F K F K F", "substrate_atoms": 24, "positions_from_the_learned_potential_A": [[0.01, 1.94, 7.41], [1.94, 0.0, 7.57], [1.94, 0.0, 9.39], [3.87, 0.0, 10.05], [1.93, 1.94, 10.05], [3.88, 1.94, 10.7], [0.0, 1.94, 12.53], [1.94, 0.0, 12.64], [0.0, 1.94, 15.13], [1.94, 0.0, 15.23], [1.94, 0.0, 17.06], [0.0, 0.0, 17.73], [1.94, 1.94, 17.73], [0.0, 1.94, 18.4], [0.0, 1.94, 20.22], [1.94, 0.0, 20.33], [0.0, 1.94, 22.82], [1.94, 0.0, 22.93], [1.94, 0.0, 24.76], [0.0, 0.01, 25.4], [1.94, 1.94, 25.4], [0.0, 1.94, 26.08], [0.0, 1.94, 27.88], [1.94, 0.0, 28.11], [3.86, 1.93, 46.35], [1.92, 3.87, 46.33], [1.93, 3.88, 43.74], [3.86, 1.93, 43.75], [3.86, 1.93, 41.13], [1.92, 3.87, 41.13], [1.92, 3.87, 38.52], [3.86, 1.93, 38.52], [3.86, 1.93, 35.92], [1.92, 3.87, 35.92], [1.92, 3.86, 33.35], [3.86, 1.92, 33.27], [3.87, 1.95, 30.72], [1.93, 0.0, 30.57]], "relaxed_positions_A": [[0.01, 1.94, 7.41], [1.94, 0.0, 7.57], [1.94, 0.0, 9.39], [3.87, 0.0, 10.05], [1.93, 1.94, 10.05], [3.88, 1.94, 10.7], [0.0, 1.94, 12.53], [1.94, 0.0, 12.64], [0.0, 1.94, 15.13], [1.94, 0.0, 15.23], [1.94, 0.0, 17.06], [0.0, 0.0, 17.73], [1.94, 1.94, 17.73], [0.0, 1.94, 18.4], [0.0, 1.94, 20.22], [1.94, 0.0, 20.33], [0.0, 1.94, 22.82], [1.94, 0.0, 22.93], [1.94, -0.0, 24.75], [-0.0, -0.0, 25.41], [1.94, 1.94, 25.41], [-0.0, 1.94, 26.08], [-0.0, 1.94, 27.9], [1.94, -0.0, 28.02], [3.87, 1.93, 46.27], [1.93, 3.87, 46.25], [1.94, 3.88, 43.66], [3.87, 1.94, 43.67], [3.87, 1.93, 41.05], [1.93, 3.87, 41.05], [1.93, 3.87, 38.44], [3.87, 1.93, 38.44], [3.87, 1.93, 35.84], [1.93, 3.87, 35.84], [1.93, 3.87, 33.22], [3.87, 1.93, 33.25], [3.87, 1.94, 30.63], [1.94, -0.0, 30.55]], "largest_force_eV_per_A": 0.054}, "run_times": ["structure search with the learned potential PET-MAD and D3 (38 atoms): 80 s on 16 vCPUs (AMD EPYC).", "r²SCAN+rVV10 potentials and edges of a bulk crystal in our DFT code, 2 runs (2 to 8 atoms): 5 to 14 s each on 16 vCPUs (AMD EPYC).", "HSE06 band edges of a bulk crystal in our DFT code, 2 runs (2 to 8 atoms): 4 to 5 s each on 16 vCPUs (AMD EPYC).", "r²SCAN+rVV10 relaxation of a slab in our DFT code (38 atoms): 123 s on 16 vCPUs (AMD EPYC).", "r²SCAN+rVV10 single point of a slab in our DFT code, 3 runs (14 to 38 atoms): 7 to 38 s each on 16 vCPUs (AMD EPYC).", "r²SCAN+rVV10 relaxation of a slab in our DFT code, 2 runs (14 to 24 atoms): 12 to 19 s each on 16 vCPUs (AMD EPYC)."]}